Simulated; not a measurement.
{"formula": "Ba4Nb2TeO12", "space_group": "R3m", "property": "Raman spectrum", "method": {"name": "harmonic modes at Γ, from force constants, Born charges and Raman tensors by perturbation theory in r²SCAN, with Placzek's formula for a powder's areas at 532 nm and 300 K, off resonance", "program": "The DFT code, with our own scripts for the modes, their symmetries and their areas", "known_error": "In our tests on 40 insulators, half of 110 measured Raman lines were met within 1.4%, and nine in ten within 7%; the line of largest area was the one that is measured strongest in 8 of 10 crystals (whose spectra we took from memory), and no efficiency was set against a measured one."}, "notes": ["Strongest means of largest area. Widths aren't calculated, and a narrow line may stand taller.", "Only a few kinds of bond are examined in naming a mode's motion, so it may also stretch others.", "Polar modes are given at their transverse frequencies, with only the Raman area that is scattered within about 15 cm⁻¹ of those. Their longitudinal and oblique waves scatter at other frequencies, and are left out of the lines, the total and the shares.", "Stability away from Γ wasn't calculated.", "The values leave out spin–orbit coupling.", "The remaining notes are on the crystal's structure and ground state.", "In a wide-gap oxide of Ti, V, Nb, Ta, Mo or W, the gap in r²SCAN is typically 0 to 15% below the measured edge of absorption, by our tests."], "caution": "Some of these results are doubtful; see the notes after them.", "structure": {"cell": {"a": 5.793, "c": 28.393}, "sites": [["Ba", "3a", 0, 0, 0], ["Ba", "3a", 0, 0, 0.1478], ["Ba", "3a", 0, 0, 0.4228], ["Ba", "3a", 0, 0, 0.576], ["Nb", "3a", 0, 0, 0.2854], ["Nb", "3a", 0, 0, 0.8642], ["Te", "3a", 0, 0, 0.7063], ["O", "9b", 0.161, 0.839, 0.7402], ["O", "9b", 0.1695, 0.8305, 0.5023], ["O", "9b", 0.1711, 0.8289, 0.9172], ["O", "9b", 0.1721, 0.8279, 0.3299]], "relaxed_in": "r²SCAN", "starting_structure": "a guess, made by putting other elements into another crystal's structure, and relaxing or resizing it with learned potentials"}, "values": {"lines_allowed_by_symmetry": 32, "strongest_line_cm-1": 213, "strongest_line_percent_of_area": 14, "strongest_line_efficiency_1e-9_per_cm_per_sr": 220, "total_efficiency_1e-9_per_cm_per_sr": 1600, "lines": [{"frequency_cm-1": 80, "symmetry": "E", "area_percent_of_strongest": 8, "kinetic_energy_and_motion": "Ba 83%"}, {"frequency_cm-1": 90, "symmetry": "E", "area_percent_of_strongest": 12, "kinetic_energy_and_motion": "Ba 68%"}, {"frequency_cm-1": 95, "symmetry": "A1", "area_percent_of_strongest": 3, "kinetic_energy_and_motion": "Ba 99%"}, {"frequency_cm-1": 108, "symmetry": "A1", "area_percent_of_strongest": 34, "kinetic_energy_and_motion": "Ba 82%"}, {"frequency_cm-1": 111, "symmetry": "E", "area_percent_of_strongest": 31, "kinetic_energy_and_motion": "Ba 88%"}, {"frequency_cm-1": 120, "symmetry": "A1", "area_percent_of_strongest": 10, "kinetic_energy_and_motion": "Ba 97%"}, {"frequency_cm-1": 130, "symmetry": "A1", "area_percent_of_strongest": 17, "kinetic_energy_and_motion": "Ba 61%, Nb 23%"}, {"frequency_cm-1": 133, "symmetry": "E", "area_percent_of_strongest": 10, "kinetic_energy_and_motion": "O 76%, Ba 18%"}, {"frequency_cm-1": 147, "symmetry": "E", "area_percent_of_strongest": 5, "kinetic_energy_and_motion": "Ba 55%, O 25%"}, {"frequency_cm-1": 153, "symmetry": "E", "area_percent_of_strongest": 19, "kinetic_energy_and_motion": "O 45%, Nb 29%, Ba 25%"}, {"frequency_cm-1": 173, "symmetry": "E", "area_percent_of_strongest": 4, "kinetic_energy_and_motion": "O 65%, Te 15%"}, {"frequency_cm-1": 183, "symmetry": "A1", "area_percent_of_strongest": 6, "kinetic_energy_and_motion": "Nb 43%, Te 34%, O 20%"}, {"frequency_cm-1": 213, "symmetry": "E", "area_percent_of_strongest": 100, "kinetic_energy_and_motion": "O 55%, Nb 35%"}, {"frequency_cm-1": 234, "symmetry": "E", "area_percent_of_strongest": 12, "kinetic_energy_and_motion": "O 81%"}, {"frequency_cm-1": 255, "symmetry": "A1", "area_percent_of_strongest": 5, "kinetic_energy_and_motion": "Nb 72%, O 16%"}, {"frequency_cm-1": 294, "symmetry": "E", "area_percent_of_strongest": 25, "kinetic_energy_and_motion": "O 94%"}, {"frequency_cm-1": 310, "symmetry": "E", "area_percent_of_strongest": 85, "kinetic_energy_and_motion": "O 88%"}, {"frequency_cm-1": 337, "symmetry": "A1", "area_percent_of_strongest": 15, "kinetic_energy_and_motion": "O 69%, Nb 15%"}, {"frequency_cm-1": 340, "symmetry": "E", "area_percent_of_strongest": 20, "kinetic_energy_and_motion": "O 69%, Te 17%"}, {"frequency_cm-1": 382, "symmetry": "E", "area_percent_of_strongest": 3, "kinetic_energy_and_motion": "O 92%"}, {"frequency_cm-1": 399, "symmetry": "A1", "area_percent_of_strongest": 5, "kinetic_energy_and_motion": "O 99%"}, {"frequency_cm-1": 408, "symmetry": "E", "area_percent_of_strongest": "<1", "kinetic_energy_and_motion": "O 99%"}, {"frequency_cm-1": 420, "symmetry": "A1", "area_percent_of_strongest": 4, "kinetic_energy_and_motion": "O 91%"}, {"frequency_cm-1": 454, "symmetry": "A1", "area_percent_of_strongest": 7, "kinetic_energy_and_motion": "O 88%"}, {"frequency_cm-1": 493, "symmetry": "E", "area_percent_of_strongest": 37, "kinetic_energy_and_motion": "O 98%; stretches Te–O and Nb–O"}, {"frequency_cm-1": 569, "symmetry": "E", "area_percent_of_strongest": 49, "kinetic_energy_and_motion": "O 91%; stretches Nb–O"}, {"frequency_cm-1": 585, "symmetry": "A1", "area_percent_of_strongest": 54, "kinetic_energy_and_motion": "O 92%; stretches Nb–O and Te–O"}, {"frequency_cm-1": 664, "symmetry": "E", "area_percent_of_strongest": 7, "kinetic_energy_and_motion": "O 90%; stretches Te–O"}, {"frequency_cm-1": 706, "symmetry": "E", "area_percent_of_strongest": 4, "kinetic_energy_and_motion": "O 82%, Nb 18%; stretches Nb–O"}, {"frequency_cm-1": 738, "symmetry": "A1", "area_percent_of_strongest": 35, "kinetic_energy_and_motion": "O 97%; stretches Te–O"}, {"frequency_cm-1": 779, "symmetry": "A1", "area_percent_of_strongest": 92, "kinetic_energy_and_motion": "O 94%; stretches Nb–O"}, {"frequency_cm-1": 861, "symmetry": "A1", "area_percent_of_strongest": 24, "kinetic_energy_and_motion": "O 95%; stretches Nb–O"}], "optical_modes_by_where_symmetry_allows_them": {"Raman and infrared": "14A1 + 18E", "neither Raman nor infrared": "4A2"}, "mean_electronic_permittivity": 4.33}, "ground_state": {"method": "r²SCAN", "program": "dft", "energy_above_hull_meV_per_atom": 1, "magnetic_order": "none"}, "notes_on_the_results": {"notes": ["The line at 779 cm⁻¹ is 92% as strong as the strongest, so a small error could make them change places.", "For the three strongest lines, the sites with at least 15% of the kinetic energy are: Nb1 (33%), O4 (25%) and O3 (17%) in the E line at 213 cm⁻¹; O3 (59%) and O4 (16%) in the A1 line at 779 cm⁻¹; O2 (33%), O1 (33%) and O3 (19%) in the E line at 310 cm⁻¹. An element's sites are numbered in the structure's order."]}, "run_times": {"this_property": ["r²SCAN DFPT Γ-point phonons, permittivity and Born charges with their ground state (19 atoms, 32 k-points, further k-points of its own for the field's response): 43 s on 16 vCPUs (AMD EPYC).", "r²SCAN DFPT Raman tensors and χ⁽²⁾ with their ground state (19 atoms, 3×3×3 k-mesh, 4×4×4 k-mesh for the density and further k-points of its own for the field's response): 1.9 min on 16 vCPUs (Intel Xeon).", "Together these used 43 vCPU-minutes."]}}